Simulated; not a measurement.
{"material": "P4/mmm TaRu(101) on P2₁2₁2₁ Ag₂GeO₃(011)", "family": "metals on semiconductors and insulators", "design": {"substrate": "Ag2GeO3", "film": "TaRu", "fit": 1}, "method": "One abrupt interface between two stoichiometric slabs in vacuum, at 0 K, with the film strained to the substrate. Indices are on the axes of each space group's standard setting. Each crystal was relaxed beforehand in r²SCAN+rVV10 in VASP. The learned potential PET-MAD ranked its faces and endings, and with D3 chose the arrangement, and but for magnetic metals and some other magnets set the film's thinning and inner displacements and each slab's far face, which DFT holds as they are. r²SCAN+rVV10 in our DFT code (PAW, 480 eV, dipole correction) relaxed up to 6 Å on each side of the interface, and the same atoms of each slab alone, for up to three pairs of endings. The values are those of the pair with the highest work of separation less the cost of its two cuts, which is the potential's less what the bare slabs gain in DFT. Band edges are those of the unstrained bulk crystals in HSE06, plus any spin–orbit shift from r²SCAN in VASP, lined up by the atoms' potentials in each slab's middle, and followed to the interface along any field there.", "check_against_measurements": {"summary": "The barriers were compared with published measurements on 249 pairs, whatever face was measured and with a pair's two barriers related by its measured gap, and were 0.45 eV off for electrons and 0.53 for holes (root mean square), with the largest misses on wide gaps. Their differences between two substrates under one metal beat predicting none, though for electrons only narrowly without the gaps of over 5 eV, but those between two metals on one substrate didn't: they were 0.44 eV off against 0.38, though 70% of those measured at 0.2 eV or more had the right sign. The works were compared with those of 62 pairs, mostly from liquid drops on ceramics or glass and then raised by 28% (the median by which the solid metals' calculated surface energies exceed their liquids' measured surface tensions), and were 0.76 J/m² too high on average, most of all on nitrides, SiC and diamond, and their differences were worse than predicting none (1.04 against 0.54 J/m²). The dipole is unchecked. Where two metals' barriers were calculated to differ by 0.65 eV or more, the measured difference was typically a third of that, so a ranking of metals is the calculation's, and may not hold in real contacts. The 25 electron barriers that were calculated at 0.6 eV or less, with 1.5 eV or more for holes, were 0.5 eV too low on average. About a fifth of the library was added after this comparison: most of its magnets, ordered alloys and semimetals, every crystal of over 24 atoms, and those with Pr, Nd or a noble gas. Eleven electron barriers with those metals, seven of them Cr's, were then 0.77 eV off, or 0.43 without Cr on BN, which was 2.2 eV too low. Three more were stopped unfinished.", "properties": {"electron barrier": {"bar": "missed, with an error in a change of substrate of 0.63 eV, against a bar of 0.40 and 1.31 for predicting no change", "least_change_taken_as_resolved": "0.65 eV"}, "hole barrier": {"bar": "missed, with an error in a change of substrate of 0.80 eV, against a bar of 0.40 and 1.71 for predicting no change", "least_change_taken_as_resolved": "0.8 eV"}}, "failed": {"a barrier's change between two metals on one substrate": "an error of 0.44 eV, against a bar of 0.40 and 0.38 for predicting no change", "work of separation": "an error in a change of 1.04 J/m², against a bar of 0.45 and 0.54 for predicting no change"}}, "known_limit": "Against measurements of liquid metals on crystals with a gap, this method's works of separation did worse than predicting no change. They are those of ideal, clean faces, and can be many times the measured ones, above all on diamond, SiC and nitrides.", "warnings": ["Nothing tests how far the two crystals would react in time, or whether this interface could be grown. Other faces, endings or oxygen contents can give very different values."], "caution": "Some of these results are doubtful; see the notes after them.", "substrate": {"formula": "Ag2GeO3", "space_group": "P2_12_12_1", "lattice_lengths_A": [4.652, 6.931, 10.489], "face": "(011)", "cells_in_the_ending": 1, "outer_planes_before_relaxing": "Ag, AgO at 0.6 Å, O₂ at 1.1 Å, Ag at 1.4 Å (the cut goes through a plane of Ag₂, and leaves it partly filled, with Ag)", "on_the_relaxed_bare_face": "each element's outermost atom lies at a depth of 0.0 Å for Ag, 0.1 Å for O and 1.0 Å for Ge", "hse06_gap_eV": 1.24, "r2scan_rvv10_gap_without_spin_orbit_coupling_eV": 0.4, "spin_orbit_coupling_included": true, "bare_ionisation_energy_eV": 6.29, "bare_electron_affinity_eV": 5.05}, "film": {"formula": "TaRu", "space_group": "P4/mmm", "lattice_lengths_A": [3.042, 3.042, 3.378], "face": "(101)", "cells_in_the_ending": 1, "outer_planes_before_relaxing": "TaRu, TaRu at 2.3 Å", "on_the_relaxed_bare_face": "each element's outermost atom lies at a depth of 0.0 Å for Ta and 0.2 Å for Ru", "note": "The lattice lengths are the unstrained crystal's, and the bare levels the strained film's.", "bare_work_function_eV": 4.63}, "fit": "4 cells of TaRu(101) on 1 of Ag₂GeO₃(011), with [10-1] along [100], in 58.5 Å² and 144 atoms; the film is strained by +3.3% and +2.3% in the plane and −3.2% along its normal", "values": {"electron_barrier_eV": -0.17, "hole_barrier_eV": 1.41, "work_of_separation_J_per_m2": 3.3, "shortest_distance_across_A": 1.89, "interface_dipole_eV": -0.25}, "standard_errors": {"electron_barrier_eV": 0.2, "hole_barrier_eV": 0.2, "interface_dipole_eV": 0.2}, "definitions": {"electron_barrier_eV": "The substrate's conduction edge less the Fermi level.", "hole_barrier_eV": "The Fermi level less the substrate's valence edge.", "work_of_separation_J_per_m2": "The energy to part the interface into two relaxed slabs, with the film still strained.", "shortest_distance_across_A": "The shortest distance between an atom of the substrate and one of the film.", "interface_dipole_eV": "How far joining raises the film's levels against the substrate's, from where a common vacuum level puts them.", "standard_errors": "Rough allowances for tied endings, a field in a slab, charge in r²SCAN's bands or a semimetal's gap on the k-mesh. They aren't statistical, and leave out the method's own error."}, "search": ["the learned potential PET-MAD, with D3's dispersion, relaxed 48 placings of 3 pairs of endings, and has a work of separation of 3.53 J/m² for this one", "Ag₂GeO₃ ends, before relaxing and in one cell of its face, in Ag, AgO at 0.6 Å, O₂ at 1.1 Å, Ag at 1.4 Å (the cut goes through a plane of Ag₂, and leaves it partly filled, with Ag)", "TaRu ends, before relaxing and in one cell of its face, in TaRu, TaRu at 2.3 Å"], "other_endings": ["in the same DFT with Ag₂GeO₃ ending in Ag, Ag at 0.5 Å, O at 1.2 Å, O₂ at 1.6 Å (the cut goes through a plane of Ag₂, and leaves it partly filled, with Ag), which ranks 0.46 J/m² behind: electron barrier −0.15 eV, hole barrier 1.39 eV, dipole +0.49 eV and work of separation 2.87 J/m², with a bare ionisation energy of 5.53 eV for Ag₂GeO₃ and Ta–O nearest across (its joined cell's furthest atom, of Ag, moved 2.78 Å; less sure, for charge in r²SCAN's own bands, a negative barrier, a rearranged joined cell and a rearranged bare slab)", "in the same DFT with Ag₂GeO₃ ending in Ag, Ag at 0.5 Å, O at 1.2 Å, O₂ at 1.6 Å (the cut goes through a plane of Ag₂, and leaves it partly filled, with Ag), which ranks 0.70 J/m² behind: electron barrier −0.26 eV, hole barrier 1.50 eV, dipole +0.63 eV and work of separation 2.62 J/m², with a bare ionisation energy of 5.50 eV for Ag₂GeO₃ and Ta–O nearest across (its joined cell's furthest atom, of O, moved 1.39 Å; less sure, for charge in r²SCAN's own bands, a negative barrier and a rearranged joined cell)"], "bonding": "shortest distance across 1.89 Å (Ta–O, the film's atom first); contacts within 1.17 times their covalent radii and 0.7 Å of both atoms' shortest: Ta–O 6.8 per nm² at 1.89–2.00 Å, Ru–O 1.7 per nm² at 2.05 Å, Ta–Ag 5.1 per nm² at 2.69–2.87 Å, Ru–Ag 6.8 per nm² at 2.74–2.97 Å", "structure": {"cell_A": [[4.652, 0.0, 0.0], [0.0, 12.572, 0.0], [0.0, 0.0, 48.0]], "symbols": "Ag Ag O O O Ag Ge O Ag O Ge O O Ge O Ag O Ge Ag O O O Ag Ag Ag Ag O O O Ag Ge O Ag O Ge O O Ge O Ag O Ge Ag O O O Ag Ag Ag Ag O O O Ag Ge O Ag O Ge O O Ge O Ag O Ge Ag O O O Ag Ag Ag Ag O O O Ag Ge O Ag O Ge O O Ge O Ag O Ge Ag O O O Ag Ag Ta Ru Ta Ru Ta Ru Ta Ru Ta Ru Ta Ru Ta Ru Ta Ru Ta Ru Ta Ru Ta Ru Ta Ru Ta Ru Ta Ru Ta Ru Ta Ru Ta Ru Ta Ru Ta Ru Ta Ru Ta Ru Ta Ru Ta Ru Ta Ru", "substrate_atoms": 96, "positions_from_the_learned_potential_A": [[0.37, 7.54, 6.56], [4.45, 2.34, 6.67], [4.19, 12.02, 6.66], [1.03, 9.47, 6.76], [0.35, 5.51, 6.75], [2.63, 0.51, 7.46], [0.16, 10.71, 7.58], [3.23, 3.9, 7.99], [2.47, 7.94, 8.08], [1.3, 1.93, 8.3], [4.41, 5.2, 8.33], [1.28, 11.47, 8.78], [3.65, 9.9, 8.73], [2.09, 3.23, 9.16], [3.69, 6.48, 9.3], [4.49, 0.91, 9.7], [0.92, 4.5, 9.52], [2.45, 10.63, 9.82], [0.42, 7.95, 10.16], [2.88, 2.67, 10.59], [3.24, 11.9, 10.73], [1.73, 9.46, 10.87], [2.41, 6.06, 11.18], [1.9, 0.74, 11.67], [4.23, 3.88, 11.71], [0.09, 11.12, 12.16], [3.96, 7.63, 12.4], [0.93, 5.25, 12.73], [0.69, 2.04, 12.85], [2.75, 9.23, 13.12], [0.11, 6.58, 13.52], [3.37, 0.17, 13.77], [2.24, 3.74, 13.83], [1.4, 10.7, 13.99], [4.55, 1.42, 14.26], [1.29, 7.52, 14.48], [3.61, 5.85, 14.68], [2.22, 11.95, 14.9], [3.72, 2.67, 15.17], [4.56, 9.64, 15.34], [1.04, 0.63, 15.39], [2.43, 6.79, 15.64], [0.42, 4.15, 16.04], [3.01, 11.34, 16.31], [3.25, 8.12, 16.43], [1.64, 5.74, 16.76], [2.41, 2.25, 17.0], [1.9, 9.49, 17.46], [4.23, 0.06, 17.49], [0.09, 7.3, 17.95], [3.96, 3.81, 18.18], [0.93, 1.43, 18.51], [0.69, 10.79, 18.63], [2.75, 5.41, 18.91], [0.11, 2.76, 19.3], [3.37, 8.92, 19.56], [2.24, 12.49, 19.61], [1.4, 6.88, 19.77], [4.55, 10.17, 20.04], [1.29, 3.7, 20.26], [3.61, 2.03, 20.47], [2.22, 8.13, 20.69], [3.72, 11.42, 20.95], [4.56, 5.81, 21.12], [1.04, 9.38, 21.17], [2.43, 2.97, 21.43], [0.42, 0.33, 21.82], [3.01, 7.51, 22.09], [3.25, 4.3, 22.22], [1.64, 1.92, 22.55], [2.41, 11.0, 22.78], [1.9, 5.67, 23.24], [4.23, 8.81, 23.27], [0.16, 3.41, 23.79], [4.03, 0.03, 24.01], [0.94, 10.18, 24.3], [0.58, 6.91, 24.3], [2.66, 1.65, 24.65], [0.18, 11.53, 25.1], [3.39, 4.99, 25.39], [2.22, 8.82, 25.4], [1.48, 3.01, 26.16], [4.46, 6.4, 25.74], [1.35, 12.44, 26.08], [3.72, 10.9, 26.34], [2.21, 4.52, 26.63], [3.55, 7.6, 26.59], [4.33, 1.71, 26.88], [1.02, 5.77, 26.9], [2.77, 12.21, 27.2], [4.25, 9.09, 28.17], [3.19, 4.56, 28.12], [4.37, 12.47, 29.45], [2.39, 11.02, 28.53], [1.82, 7.43, 28.37], [2.01, 2.01, 28.34], [1.24, 4.56, 41.44], [3.58, 6.13, 41.28], [3.56, 4.56, 39.3], [1.24, 6.13, 39.25], [1.18, 4.55, 37.06], [3.51, 6.13, 37.06], [3.47, 4.56, 34.9], [1.14, 6.13, 34.89], [1.12, 4.56, 32.65], [3.43, 6.1, 32.71], [3.38, 4.52, 29.99], [1.05, 6.09, 30.71], [1.24, 7.7, 41.44], [3.58, 9.27, 41.28], [3.56, 7.7, 39.3], [1.24, 9.27, 39.25], [1.18, 7.7, 37.06], [3.51, 9.27, 37.06], [3.46, 7.7, 34.86], [1.12, 9.27, 34.87], [1.12, 7.68, 32.64], [3.42, 9.28, 32.65], [3.49, 7.62, 30.53], [1.1, 9.21, 30.63], [1.24, 10.84, 41.44], [3.58, 12.41, 41.28], [3.56, 10.84, 39.3], [1.24, 12.41, 39.25], [1.18, 10.84, 37.06], [3.51, 12.41, 37.06], [3.45, 10.82, 34.89], [1.12, 12.39, 34.89], [1.13, 10.83, 32.62], [3.47, 12.41, 32.76], [3.39, 10.89, 30.2], [1.33, 12.45, 30.77], [1.24, 1.41, 41.44], [3.58, 2.98, 41.28], [3.56, 1.41, 39.3], [1.24, 2.98, 39.25], [1.18, 1.41, 37.06], [3.51, 2.98, 37.06], [3.47, 1.41, 34.9], [1.14, 2.99, 34.9], [1.15, 1.42, 32.67], [3.44, 3.0, 32.74], [3.57, 1.42, 30.48], [1.05, 3.01, 30.72]], "relaxed_positions_A": [[0.37, 7.54, 6.56], [4.45, 2.34, 6.67], [4.19, 12.02, 6.66], [1.03, 9.47, 6.76], [0.35, 5.51, 6.75], [2.63, 0.51, 7.46], [0.16, 10.71, 7.58], [3.23, 3.9, 7.99], [2.47, 7.94, 8.08], [1.3, 1.93, 8.3], [4.41, 5.2, 8.33], [1.28, 11.47, 8.78], [3.65, 9.9, 8.73], [2.09, 3.23, 9.16], [3.69, 6.48, 9.3], [4.49, 0.91, 9.7], [0.92, 4.5, 9.52], [2.45, 10.63, 9.82], [0.42, 7.95, 10.16], [2.88, 2.67, 10.59], [3.24, 11.9, 10.73], [1.73, 9.46, 10.87], [2.41, 6.06, 11.18], [1.9, 0.74, 11.67], [4.23, 3.88, 11.71], [0.09, 11.12, 12.16], [3.96, 7.63, 12.4], [0.93, 5.25, 12.73], [0.69, 2.04, 12.85], [2.75, 9.23, 13.12], [0.11, 6.58, 13.52], [3.37, 0.17, 13.77], [2.24, 3.74, 13.83], [1.4, 10.7, 13.99], [4.55, 1.42, 14.26], [1.29, 7.52, 14.48], [3.61, 5.85, 14.68], [2.22, 11.95, 14.9], [3.72, 2.67, 15.17], [4.56, 9.64, 15.34], [1.04, 0.63, 15.39], [2.43, 6.79, 15.64], [0.42, 4.15, 16.04], [3.01, 11.34, 16.31], [3.25, 8.12, 16.43], [1.64, 5.74, 16.76], [2.41, 2.25, 17.0], [1.9, 9.49, 17.46], [4.23, 0.06, 17.49], [0.09, 7.3, 17.95], [3.96, 3.81, 18.18], [0.93, 1.43, 18.51], [0.69, 10.79, 18.63], [2.75, 5.41, 18.91], [0.11, 2.76, 19.3], [3.37, 8.92, 19.56], [2.24, 12.49, 19.61], [1.4, 6.88, 19.77], [4.55, 10.17, 20.04], [1.29, 3.7, 20.26], [3.61, 2.03, 20.47], [2.22, 8.13, 20.69], [3.72, 11.42, 20.95], [4.56, 5.81, 21.12], [1.04, 9.38, 21.17], [2.43, 2.97, 21.43], [0.42, 0.33, 21.82], [3.01, 7.51, 22.09], [3.25, 4.3, 22.22], [1.64, 1.92, 22.55], [2.41, 11.0, 22.78], [1.9, 5.67, 23.24], [4.23, 8.81, 23.27], [0.17, 3.42, 23.81], [4.02, 0.03, 23.99], [0.96, 10.18, 24.29], [0.58, 6.91, 24.3], [2.67, 1.67, 24.64], [0.19, 11.53, 25.08], [3.41, 4.96, 25.39], [2.22, 8.77, 25.36], [1.47, 3.01, 26.16], [4.46, 6.39, 25.74], [1.34, 12.45, 26.07], [3.71, 10.89, 26.29], [2.21, 4.5, 26.63], [3.54, 7.59, 26.59], [4.35, 1.68, 26.88], [1.03, 5.78, 26.89], [2.77, 12.19, 27.16], [4.23, 9.12, 28.17], [3.16, 4.53, 28.14], [4.37, 12.47, 29.49], [2.43, 11.0, 28.49], [1.77, 7.45, 28.36], [2.02, 1.98, 28.37], [1.23, 4.56, 41.43], [3.58, 6.13, 41.27], [3.56, 4.56, 39.29], [1.24, 6.13, 39.24], [1.18, 4.56, 37.05], [3.51, 6.13, 37.05], [3.46, 4.57, 34.9], [1.13, 6.12, 34.87], [1.1, 4.56, 32.66], [3.41, 6.13, 32.71], [3.34, 4.52, 30.02], [1.06, 6.09, 30.69], [1.23, 7.71, 41.43], [3.58, 9.28, 41.27], [3.56, 7.7, 39.29], [1.24, 9.28, 39.24], [1.18, 7.7, 37.05], [3.51, 9.27, 37.05], [3.44, 7.71, 34.87], [1.09, 9.26, 34.84], [1.09, 7.68, 32.64], [3.37, 9.28, 32.65], [3.47, 7.61, 30.49], [1.09, 9.19, 30.66], [1.23, 10.85, 41.43], [3.58, 12.42, 41.27], [3.56, 10.85, 39.29], [1.24, 12.42, 39.24], [1.18, 10.85, 37.05], [3.51, 12.42, 37.05], [3.43, 10.82, 34.89], [1.09, 12.4, 34.88], [1.07, 10.84, 32.63], [3.4, 12.41, 32.78], [3.35, 10.9, 30.2], [1.32, 12.44, 30.77], [1.23, 1.42, 41.43], [3.58, 2.99, 41.27], [3.56, 1.42, 39.29], [1.24, 2.99, 39.24], [1.18, 1.42, 37.05], [3.51, 2.99, 37.05], [3.45, 1.43, 34.89], [1.13, 2.99, 34.88], [1.11, 1.42, 32.68], [3.4, 3.03, 32.72], [3.55, 1.41, 30.51], [0.98, 2.99, 30.71]], "largest_force_eV_per_A": 0.047}, "notes_on_the_results": {"warnings": ["Ag₂GeO₃'s bare levels, and so the dipole, are those of its partly filled plane, and may be far from a real surface's. So may the line-up, where the crystals hardly bond.", "The Fermi level has reached r²SCAN's own conduction band, whose carriers hold it back, so the barriers are less sure. The edges are read just behind the relaxed atoms.", "A negative barrier's size isn't reliable, since the edges were corrected after the charge had settled, and the k-mesh misses the band's extremum. It means that there is little or no barrier, and that the other is about the gap.", "The joined cell has rearranged, moving an atom of O in Ag₂GeO₃ by 2.0 Å, and another search could end elsewhere.", "The crystals have begun to react or mix, and the values include that. These atoms have lost at least half of their shortest bonds to their own crystal, and are bonded to the other: 1 O of Ag₂GeO₃ (from Ge to Ta)."]}, "run_times": ["structure search with the learned potential PET-MAD and D3 (144 atoms): 513 s on 16 vCPUs (AMD EPYC).", "r²SCAN+rVV10 potentials and edges of a bulk crystal in our DFT code (24 atoms): 10 s on 16 vCPUs (AMD EPYC).", "HSE06 band edges of a bulk crystal in our DFT code (24 atoms): 21 s on 60 vCPUs (AMD EPYC).", "r²SCAN+rVV10 relaxation of a slab in our DFT code, 7 runs (48 to 144 atoms): 81 to 2,346 s each on 16 vCPUs (AMD EPYC, Intel Xeon).", "r²SCAN+rVV10 single point of a slab in our DFT code, 3 runs (144 atoms): 338 to 595 s each on 60 vCPUs (Intel Xeon).", "r²SCAN+rVV10 single point of a slab in our DFT code, 4 runs (48 to 96 atoms): 59 to 327 s each on 16 vCPUs (AMD EPYC, Intel Xeon)."]}